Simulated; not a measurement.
{"material": "Pm-3m PdCu₃(111) on P6₃/m AcBr₃(10-10)", "family": "metals on semiconductors and insulators", "design": {"substrate": "AcBr3", "film": "PdCu3", "fit": 1}, "method": "One abrupt interface between two stoichiometric slabs in vacuum, at 0 K, with the film strained to the substrate. Indices are on the axes of each space group's standard setting. Each crystal was relaxed beforehand in r²SCAN+rVV10 in VASP. The learned potential PET-MAD ranked its faces and endings, and with D3 chose the arrangement, and but for magnetic metals and some other magnets set the film's thinning and inner displacements and each slab's far face, which DFT holds as they are. r²SCAN+rVV10 in our DFT code (PAW, 480 eV, dipole correction) relaxed up to 6 Å on each side of the interface, and the same atoms of each slab alone, for up to three pairs of endings. The values are those of the pair with the highest work of separation less the cost of its two cuts, which is the potential's less what the bare slabs gain in DFT. Band edges are those of the unstrained bulk crystals in HSE06, plus any spin–orbit shift from r²SCAN in VASP, lined up by the atoms' potentials in each slab's middle, and followed to the interface along any field there.", "check_against_measurements": {"summary": "The barriers were compared with published measurements on 249 pairs, whatever face was measured and with a pair's two barriers related by its measured gap, and were 0.45 eV off for electrons and 0.53 for holes (root mean square), with the largest misses on wide gaps. Their differences between two substrates under one metal beat predicting none, though for electrons only narrowly without the gaps of over 5 eV, but those between two metals on one substrate didn't: they were 0.44 eV off against 0.38, though 70% of those measured at 0.2 eV or more had the right sign. The works were compared with those of 62 pairs, mostly from liquid drops on ceramics or glass and then raised by 28% (the median by which the solid metals' calculated surface energies exceed their liquids' measured surface tensions), and were 0.76 J/m² too high on average, most of all on nitrides, SiC and diamond, and their differences were worse than predicting none (1.04 against 0.54 J/m²). The dipole is unchecked. Where two metals' barriers were calculated to differ by 0.65 eV or more, the measured difference was typically a third of that, so a ranking of metals is the calculation's, and may not hold in real contacts. The 25 electron barriers that were calculated at 0.6 eV or less, with 1.5 eV or more for holes, were 0.5 eV too low on average. About a fifth of the library was added after this comparison: most of its magnets, ordered alloys and semimetals, every crystal of over 24 atoms, and those with Pr, Nd or a noble gas. Eleven electron barriers with those metals, seven of them Cr's, were then 0.77 eV off, or 0.43 without Cr on BN, which was 2.2 eV too low. Three more were stopped unfinished.", "properties": {"electron barrier": {"bar": "missed, with an error in a change of substrate of 0.63 eV, against a bar of 0.40 and 1.31 for predicting no change", "least_change_taken_as_resolved": "0.65 eV"}, "hole barrier": {"bar": "missed, with an error in a change of substrate of 0.80 eV, against a bar of 0.40 and 1.71 for predicting no change", "least_change_taken_as_resolved": "0.8 eV"}}, "failed": {"a barrier's change between two metals on one substrate": "an error of 0.44 eV, against a bar of 0.40 and 0.38 for predicting no change", "work of separation": "an error in a change of 1.04 J/m², against a bar of 0.45 and 0.54 for predicting no change"}}, "known_limit": "Against measurements of liquid metals on crystals with a gap, this method's works of separation did worse than predicting no change. They are those of ideal, clean faces, and can be many times the measured ones, above all on diamond, SiC and nitrides.", "warnings": ["Nothing tests how far the two crystals would react in time, or whether this interface could be grown. Other faces, endings or oxygen contents can give very different values."], "substrate": {"formula": "AcBr3", "space_group": "P6_3/m", "lattice_lengths_A": [8.083, 8.083, 4.706], "face": "(10-10)", "cells_in_the_ending": 1, "outer_planes_before_relaxing": "Br, AcBr at 1.6 Å, Br at 2.1 Å", "on_the_relaxed_bare_face": "each element's outermost atom lies at a depth of 0.0 Å for Br and 1.8 Å for Ac", "hse06_gap_eV": 4.93, "r2scan_rvv10_gap_without_spin_orbit_coupling_eV": 4.54, "spin_orbit_coupling_included": true, "bare_ionisation_energy_eV": 7.73, "bare_electron_affinity_eV": 2.81}, "film": {"formula": "PdCu3", "space_group": "Pm-3m", "lattice_lengths_A": [3.665, 3.665, 3.665], "face": "(111)", "cells_in_the_ending": 1, "outer_planes_before_relaxing": "PdCu₃, PdCu₃ at 2.1 Å", "on_the_relaxed_bare_face": "each element's outermost atom lies at a depth of 0.0 Å for Pd and 0.1 Å for Cu", "note": "The lattice lengths are the unstrained crystal's, and the bare levels the strained film's.", "bare_work_function_eV": 4.81}, "fit": "3 cells of PdCu₃(111) on 2 of AcBr₃(10-10), with [11-2] along [1-213], in 76.1 Å² and 120 atoms; the film is strained by +4.8% and +4.0% in the plane and −2.6% along its normal", "values": {"electron_barrier_eV": 1.66, "hole_barrier_eV": 3.26, "work_of_separation_J_per_m2": 0.49, "shortest_distance_across_A": 2.43, "interface_dipole_eV": 0.34}, "standard_errors": {}, "definitions": {"electron_barrier_eV": "The substrate's conduction edge less the Fermi level.", "hole_barrier_eV": "The Fermi level less the substrate's valence edge.", "work_of_separation_J_per_m2": "The energy to part the interface into two relaxed slabs, with the film still strained.", "shortest_distance_across_A": "The shortest distance between an atom of the substrate and one of the film.", "interface_dipole_eV": "How far joining raises the film's levels against the substrate's, from where a common vacuum level puts them."}, "search": ["the learned potential PET-MAD, with D3's dispersion, relaxed 32 placings, and has a work of separation of 0.86 J/m² for this one", "AcBr₃ ends, before relaxing and in one cell of its face, in Br, AcBr at 1.6 Å, Br at 2.1 Å", "PdCu₃ ends, before relaxing and in one cell of its face, in PdCu₃, PdCu₃ at 2.1 Å"], "other_endings": [], "bonding": "shortest distance across 2.43 Å (Cu–Br, the film's atom first); contacts within 1.17 times their covalent radii and 0.7 Å of both atoms' shortest: Cu–Br 9.2 per nm² at 2.43–2.90 Å, Pd–Br 1.3 per nm² at 2.77 Å, Pd–Ac 1.3 per nm² at 3.14 Å, Cu–Ac 1.3 per nm² at 3.45 Å", "structure": {"cell_A": [[4.706, 8.083, 0.0], [-4.706, 8.083, 0.0], [0.0, 0.0, 44.8]], "symbols": "Br Br Ac Br Br Ac Br Br Br Br Ac Br Br Ac Br Br Br Br Ac Br Br Ac Br Br Br Br Ac Br Br Ac Br Br Br Br Ac Br Br Ac Br Br Br Br Ac Br Br Ac Br Br Pd Cu Cu Cu Pd Cu Cu Cu Pd Cu Cu Cu Pd Cu Cu Cu Pd Cu Cu Cu Pd Cu Cu Cu Pd Cu Cu Cu Pd Cu Cu Cu Pd Cu Cu Cu Pd Cu Cu Cu Pd Cu Cu Cu Pd Cu Cu Cu Pd Cu Cu Cu Pd Cu Cu Cu Pd Cu Cu Cu Pd Cu Cu Cu Pd Cu Cu Cu Pd Cu Cu Cu", "substrate_atoms": 48, "positions_from_the_learned_potential_A": [[-1.18, 13.21, 6.71], [-1.18, 9.98, 8.14], [1.18, 4.11, 8.55], [1.17, 7.28, 8.76], [-1.17, 12.96, 10.55], [3.52, 8.09, 10.74], [1.18, 2.16, 11.07], [1.18, 6.78, 12.46], [-1.18, 9.38, 13.66], [-1.18, 14.02, 15.13], [-3.53, 8.08, 15.39], [1.18, 3.19, 15.73], [-1.18, 8.93, 17.38], [-1.18, 12.12, 17.72], [1.18, 6.19, 17.98], [1.18, 2.74, 19.46], [-1.18, 13.42, 20.66], [-1.19, 9.95, 22.22], [1.17, 4.05, 22.35], [1.17, 7.32, 22.73], [-1.17, 12.84, 24.3], [3.51, 8.01, 24.81], [1.07, 2.15, 25.15], [1.15, 6.28, 26.0], [-1.18, 5.13, 6.71], [3.53, 9.98, 8.14], [1.18, 12.19, 8.55], [-3.53, 7.28, 8.76], [-1.17, 4.88, 10.55], [-1.18, 8.09, 10.74], [1.18, 10.24, 11.07], [-3.53, 6.78, 12.46], [3.53, 9.38, 13.66], [-1.18, 5.93, 15.13], [1.18, 8.08, 15.39], [1.18, 11.27, 15.73], [3.53, 8.93, 17.38], [-1.18, 4.04, 17.72], [-3.53, 6.19, 17.98], [1.18, 10.83, 19.46], [-1.18, 5.34, 20.66], [3.54, 9.94, 22.19], [1.18, 12.11, 22.34], [-3.53, 7.3, 22.77], [-1.18, 4.84, 24.24], [-1.18, 8.19, 24.91], [1.25, 10.25, 25.15], [-3.46, 6.26, 26.02], [1.59, 3.53, 38.09], [1.66, 11.61, 38.02], [-0.8, 13.02, 38.01], [-0.8, 10.21, 38.01], [0.04, 11.61, 36.05], [0.06, 3.53, 36.03], [-2.33, 10.28, 36.03], [2.37, 4.86, 36.03], [3.18, 6.22, 34.01], [-1.52, 11.61, 34.0], [0.82, 4.88, 33.99], [0.82, 12.95, 33.99], [1.61, 3.53, 31.96], [1.6, 11.61, 31.97], [-0.73, 12.95, 31.97], [-0.75, 10.26, 31.95], [0.05, 11.6, 29.91], [0.04, 3.51, 29.91], [-2.32, 10.27, 29.9], [2.43, 4.88, 29.94], [3.22, 6.24, 27.89], [-1.53, 11.59, 27.91], [0.87, 10.26, 27.83], [0.84, 12.9, 27.97], [-3.12, 6.23, 38.09], [1.66, 6.22, 38.02], [-0.8, 7.63, 38.01], [-0.8, 4.82, 38.01], [0.04, 6.22, 36.05], [0.06, 14.31, 36.03], [-2.33, 4.9, 36.03], [-2.33, 7.55, 36.03], [-1.53, 8.92, 34.01], [-1.52, 6.22, 34.0], [-3.88, 7.58, 33.99], [0.82, 7.56, 33.99], [-3.09, 6.22, 31.95], [1.61, 6.22, 31.97], [-0.73, 7.58, 31.96], [-0.74, 4.86, 31.97], [0.06, 6.22, 29.93], [0.04, 14.31, 29.94], [-2.27, 4.84, 29.93], [-2.28, 7.61, 29.94], [-1.47, 8.92, 27.84], [-1.55, 6.23, 27.99], [0.89, 4.72, 27.98], [0.89, 7.74, 27.99], [1.59, 8.92, 38.09], [-3.04, 8.92, 38.02], [-0.8, 2.24, 38.01], [3.91, 7.51, 38.01], [0.04, 0.83, 36.05], [0.06, 8.92, 36.03], [2.37, 7.59, 36.03], [2.37, 10.25, 36.03], [-1.53, 3.53, 34.01], [3.19, 8.92, 34.0], [0.82, 10.27, 33.99], [0.82, 2.18, 33.99], [1.62, 8.92, 31.96], [-3.08, 8.92, 31.97], [-0.74, 2.19, 31.96], [3.98, 7.58, 31.97], [0.07, 0.86, 29.93], [0.06, 8.94, 29.93], [2.44, 7.56, 29.96], [2.4, 10.28, 29.92], [-1.49, 3.5, 27.84], [3.19, 8.93, 27.94], [-3.88, 7.66, 27.97], [0.87, 2.17, 27.81]], "relaxed_positions_A": [[-1.18, 13.21, 6.71], [-1.18, 9.98, 8.14], [1.18, 4.11, 8.55], [1.17, 7.28, 8.76], [-1.17, 12.96, 10.55], [3.52, 8.09, 10.74], [1.18, 2.16, 11.07], [1.18, 6.78, 12.46], [-1.18, 9.38, 13.66], [-1.18, 14.02, 15.13], [-3.53, 8.08, 15.39], [1.18, 3.19, 15.73], [-1.18, 8.93, 17.38], [-1.18, 12.12, 17.72], [1.18, 6.19, 17.98], [1.18, 2.74, 19.46], [-1.18, 13.42, 20.66], [-1.18, 9.94, 22.19], [1.18, 4.02, 22.35], [1.17, 7.24, 22.71], [-1.16, 12.84, 24.28], [3.54, 7.98, 24.72], [1.12, 2.09, 25.08], [1.21, 6.35, 26.06], [-1.18, 5.13, 6.71], [3.53, 9.98, 8.14], [1.18, 12.19, 8.55], [-3.53, 7.28, 8.76], [-1.17, 4.88, 10.55], [-1.18, 8.09, 10.74], [1.18, 10.24, 11.07], [-3.53, 6.78, 12.46], [3.53, 9.38, 13.66], [-1.18, 5.93, 15.13], [1.18, 8.08, 15.39], [1.18, 11.27, 15.73], [3.53, 8.93, 17.38], [-1.18, 4.04, 17.72], [-3.53, 6.19, 17.98], [1.18, 10.83, 19.46], [-1.18, 5.34, 20.66], [3.54, 9.93, 22.14], [1.19, 12.09, 22.35], [-3.5, 7.22, 22.72], [-1.16, 4.8, 24.26], [-1.15, 8.12, 24.87], [1.25, 10.19, 25.06], [-3.47, 6.33, 26.04], [1.54, 3.55, 38.14], [1.61, 11.64, 38.08], [-0.85, 13.04, 38.07], [-0.85, 10.23, 38.07], [-0.01, 11.63, 36.11], [0.01, 3.55, 36.08], [-2.38, 10.31, 36.08], [2.32, 4.88, 36.08], [3.13, 6.24, 34.06], [-1.57, 11.63, 34.05], [0.77, 4.9, 34.05], [0.77, 12.98, 34.05], [1.58, 3.56, 32.02], [1.58, 11.63, 32.03], [-0.76, 12.98, 32.03], [-0.78, 10.28, 32.02], [0.04, 11.63, 29.99], [0.02, 3.54, 30.0], [-2.33, 10.29, 29.97], [2.43, 4.92, 30.01], [3.23, 6.29, 27.94], [-1.54, 11.62, 28.0], [0.87, 10.3, 27.94], [0.84, 12.91, 28.02], [-3.17, 6.25, 38.14], [1.61, 6.25, 38.08], [-0.85, 7.65, 38.07], [-0.85, 4.84, 38.07], [-0.01, 6.24, 36.11], [0.01, 14.33, 36.08], [-2.38, 4.92, 36.08], [-2.38, 7.57, 36.08], [-1.58, 8.94, 34.06], [-1.57, 6.25, 34.05], [-3.93, 7.6, 34.05], [0.77, 7.59, 34.05], [-3.11, 6.24, 32.01], [1.59, 6.25, 32.03], [-0.76, 7.6, 32.02], [-0.76, 4.9, 32.03], [0.06, 6.25, 29.98], [0.04, 14.33, 29.99], [-2.29, 4.86, 30.01], [-2.29, 7.64, 30.0], [-1.47, 8.95, 27.88], [-1.57, 6.26, 28.07], [0.9, 4.72, 28.06], [0.91, 7.8, 28.05], [1.54, 8.94, 38.14], [-3.09, 8.94, 38.08], [-0.85, 2.26, 38.07], [3.86, 7.53, 38.07], [-0.01, 0.86, 36.11], [0.01, 8.94, 36.08], [2.32, 7.61, 36.08], [2.32, 10.27, 36.08], [-1.58, 3.55, 34.06], [3.13, 8.94, 34.05], [0.77, 10.29, 34.05], [0.77, 2.2, 34.05], [1.59, 8.94, 32.03], [-3.12, 8.94, 32.03], [-0.77, 2.2, 32.03], [3.95, 7.6, 32.03], [0.05, 0.87, 30.0], [0.03, 8.96, 29.99], [2.43, 7.59, 30.02], [2.38, 10.3, 29.99], [-1.49, 3.54, 27.94], [3.19, 8.98, 28.0], [-3.88, 7.71, 28.01], [0.88, 2.21, 27.94]], "largest_force_eV_per_A": 0.031}, "run_times": ["structure search with the learned potential PET-MAD and D3 (120 atoms): 141 s on 16 vCPUs (Intel Xeon).", "r²SCAN+rVV10 potentials and edges of a bulk crystal in our DFT code (8 atoms): 7 s on 16 vCPUs (Intel Xeon).", "HSE06 band edges of a bulk crystal in our DFT code (8 atoms): 58 s on 16 vCPUs (AMD EPYC).", "r²SCAN+rVV10 relaxation of a slab in our DFT code, 2 runs (48 to 120 atoms): 164 to 2,885 s each on 16 vCPUs (Intel Xeon).", "r²SCAN+rVV10 single point of a slab in our DFT code (120 atoms): 882 s on 60 vCPUs (Intel Xeon).", "r²SCAN+rVV10 single point of a slab in our DFT code (48 atoms): 209 s on 16 vCPUs (Intel Xeon).", "r²SCAN+rVV10 relaxation of a slab in our DFT code (72 atoms): 39 s on 16 vCPUs (Intel Xeon).", "r²SCAN+rVV10 single point of a slab in our DFT code (72 atoms): 112 s on 16 vCPUs (Intel Xeon)."]}